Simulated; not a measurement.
{"film": "amorphous In–Sn oxide (In:Sn = 1:1)", "atoms_in_a_cell": {"In": 28, "Sn": 28, "O": 98}, "method": "Plane-wave PAW calculations in our DFT code, on periodic amorphous cells of 52 to 72 metal atoms, which a learned potential quenched and r²SCAN relaxed. The other methods are single points there, and the nuclei are at rest. DD-PBE0 has 1/ε∞ of exact exchange, and HISS is a double range-separated hybrid. DD-RSH-CAM has Thomas and Fermi's range here, counting any filled outer d shells, which isn't fitted to ε(q) as the published method's is. In the gaps that share is 0.252 and that range 1.28 Å⁻¹, while for ε∞ DD-PBE0's share is 1.11 over r²SCAN's ε∞ of the cell. The structures are from the one k-point (¼, ¼, ¼), and the levels and masses from a 2×2×2 mesh that includes Γ. Permittivities are by perturbation theory, with the field on a shifted 2×2×2 mesh in r²SCAN, and at that one k-point in DD-PBE0, which lowered a hybrid's ε∞ by 1% in a cell of InGaZnO₄. The middle of the smooth cutoff is at 540 eV, or 510 in the hybrids and 570 in TASK, and the ageing's trials were at 330.", "film's_making": "The film is modelled by 6 cubic and periodic cells of 154 atoms, with no surface and no hydrogen of their own. They're fully oxidised (In at +3, Sn at +4), so no cation dopes them, and they have no carriers. A learned potential cooled each from a melt, at 30 K/ps from 1,900 to 700 K, at no pressure. Its cations began mixed at random, and cells so small can't show whether they would separate. 1 more of this film's cells was dropped for beginning to crystallise. r²SCAN relaxed the cells to zero pressure, though a cube keeps a shear stress, mostly of 1 to 2 GPa, and aged them: it put a vacancy (neutral, and +2) or a proton at each O, or a hydride beside each metal atom, relaxed, undid that and relaxed again, and kept forms that were over 0.04 eV lower with no O–O or metal–metal bond. A wider search can still find lower ones. A sputtered or ALD film isn't made so, and its structure may differ.", "definitions": "The gap is from the highest filled level to the lowest empty one. The former is a localised tail state, so it isn't a Tauc gap. An edge's zero is the electrostatic potential within 0.5 Å of the O nuclei, less the free atom's, as a mean. It depends on the PAW datasets, so only changes between films in one method mean anything. Those aren't band offsets, since the zero moves with O's neighbours, as a core level does. The mass is the mean of three at the conduction band's minimum, with no carriers. The ions' part is harmonic and at fixed strain, and one soft mode can raise it greatly, so a film's is its cells' median. A metal atom is bonded to each O within 2.65 Å for In and 2.6 Å for Sn. The number of atoms that a state is spread over is the inverse of the sum of their shares' squares. Bragg strength is the mean of the three largest |⟨exp(ik·r)⟩|², and crystal-like atoms are counted by Steinhardt's q₆, each for the more ordered of the cations and the anions. A cell that passed 0.35 or 25% was dropped.", "known_errors": "The following tests are of the same methods in amorphous In–Ga–Zn oxides, and not in this film. In one cell of InGaZnO₄, Γ alone gave gaps within 0.05 eV (1.1%) of this mesh's in r²SCAN, TASK, HSE06, PBE0, DD-RSH-CAM and G₀W₀, and finer meshes raised r²SCAN's ε∞ by 0.4%. G₀W₀'s gap there, at Γ, was 21% wider from HSE06 than from r²SCAN. Before any ageing, eight cells of InGaZnO₄ that were three times as large had mean gaps at Γ 11 ± 4% narrower in r²SCAN and 7 ± 2% in HSE06 than eight of 168 atoms (with standard errors). So the gap isn't converged in size, probably since a larger cell holds a deeper tail state. In r²SCAN those cells were 1.3 ± 0.8% denser, and their mean bonds 0.1 to 0.2% longer. For ten cells drawn at random across the films, r²SCAN in VASP (at 600 eV, with its own PAW datasets) gave gaps at Γ 1.2 to 2.7% narrower than our DFT code's, and pressures of 0.8 to 1.1 GPa, which our DFT code's stiffnesses turn into 0.8 to 1.2% more volume. With harder datasets, at 750 eV and Γ alone, one of them had −0.6 GPa.", "lab_check": "Measured amorphous oxides with Sn, Si or Mg were compared with the nearest of our films, or with a mean of two. Films with W, Al, Hf or any other added cation weren't checked, nor were any masses, edges or permittivities. Four densities, of In–Si and In–Sn oxides, were 7.2% off in r²SCAN (root mean square), and their changes by 60% of the measured ones, which misses our bars of 5 and 50%. In–Si's three were 5 to 9% too high and In–Sn's 4% too low, but they were measured in different ways. With no bar set, ours were 16 and 21% denser than an ALD Sn–Zn oxide and SnO₂ from solution. The peaks of nine In–O, Sn–O and Zn–O bond lengths were 0.8% off (root mean square), within our bar of 2%. Against six measured gaps of oxides with Sn or Mg, HSE06's were 17 to 45% too narrow (31% on average), which misses our bar of 15%, r²SCAN's 63% and TASK's 36%, while DD-RSH-CAM's were on average 18% too wide. HISS's and DD-PBE0's were 12 and 15% off, either way (root mean squares). No method gave the changes from film to film better than guessing none, though the papers' ways of reading a gap differ by about as much as their films do. A measured gap is an extrapolated onset, which leaves out the tail states that set these.", "cell": 2, "structure_in_r²SCAN": {"cube's_side_Å": 12.6152, "positions_Å": ["In 1.056 11.848 0.560", "In 5.213 11.609 5.174", "In 6.080 8.399 4.131", "In 8.069 7.867 0.641", "In 8.293 11.837 3.105", "In 3.871 5.308 7.705", "In 8.619 6.040 5.932", "In 5.882 1.924 3.690", "In 4.316 3.085 1.060", "In 2.355 0.770 3.410", "In 9.961 10.930 9.461", "In 9.202 3.105 3.836", "In 5.052 2.605 10.628", "In 4.320 5.735 11.234", "In 11.203 1.722 10.923", "In 10.555 5.553 1.545", "In 11.053 4.432 8.195", "In 4.122 2.078 6.613", "In 5.505 5.042 4.455", "In 7.159 4.379 1.069", "In 8.555 1.639 0.524", "In 2.025 0.835 10.031", "In 4.788 11.863 9.128", "In 7.422 2.539 6.370", "In 4.212 8.815 7.528", "In 2.770 7.275 4.410", "In 4.886 9.468 12.071", "In 5.460 0.214 1.123", "Sn 11.670 11.140 5.127", "Sn 0.999 8.916 6.519", "Sn 2.394 4.177 5.006", "Sn 12.430 2.353 5.231", "Sn 6.679 4.617 8.536", "Sn 11.643 5.980 4.992", "Sn 1.427 10.407 9.795", "Sn 2.271 12.012 6.886", "Sn 1.732 5.393 1.420", "Sn 6.744 7.570 9.597", "Sn 12.059 0.885 7.920", "Sn 7.908 1.177 9.609", "Sn 8.921 12.328 6.328", "Sn 9.034 4.580 10.742", "Sn 10.270 7.500 10.784", "Sn 0.802 8.628 12.232", "Sn 10.627 8.085 7.454", "Sn 10.531 10.273 0.601", "Sn 9.561 8.719 3.634", "Sn 0.172 8.251 2.812", "Sn 0.448 2.680 0.523", "Sn 1.249 6.934 9.467", "Sn 1.313 3.825 10.011", "Sn 5.149 6.765 1.611", "Sn 7.533 11.049 11.527", "Sn 7.480 9.496 6.836", "Sn 3.367 10.044 2.148", "Sn 11.378 0.882 2.366", "O 8.310 3.504 12.223", "O 4.627 10.103 3.760", "O 11.240 2.535 3.624", "O 5.311 4.073 12.112", "O 12.500 4.508 1.341", "O 2.089 10.008 0.361", "O 7.976 11.745 9.685", "O 5.109 7.648 10.814", "O 6.974 9.509 12.591", "O 4.771 4.504 9.488", "O 6.669 6.291 0.288", "O 5.907 6.451 8.034", "O 2.025 8.819 3.153", "O 10.242 3.278 9.754", "O 9.172 10.171 2.113", "O 11.627 9.558 6.518", "O 10.097 5.942 9.511", "O 1.579 2.487 4.265", "O 0.748 1.262 1.906", "O 5.703 8.976 6.053", "O 5.429 4.713 2.289", "O 7.979 9.258 4.690", "O 0.844 1.015 6.467", "O 10.954 6.107 6.959", "O 2.272 3.519 0.847", "O 3.000 7.075 8.366", "O 0.551 7.472 5.026", "O 12.217 0.137 4.069", "O 8.588 7.796 7.357", "O 10.969 12.383 6.635", "O 5.655 3.574 7.126", "O 11.834 6.492 3.025", "O 5.862 0.998 9.518", "O 11.099 1.967 0.536", "O 7.366 3.117 9.737", "O 2.872 8.602 5.946", "O 4.242 3.308 4.606", "O 2.021 8.560 10.547", "O 6.220 9.221 8.538", "O 4.598 6.947 3.544", "O 11.357 2.627 6.968", "O 0.828 0.859 11.837", "O 4.544 1.438 12.307", "O 8.683 1.356 5.087", "O 3.552 5.878 0.631", "O 8.406 1.160 7.702", "O 10.165 7.528 5.157", "O 10.039 8.477 12.517", "O 6.890 6.448 4.957", "O 1.043 10.838 5.697", "O 9.661 11.350 4.648", "O 0.430 5.092 8.780", "O 9.403 7.305 2.239", "O 0.371 2.076 9.288", "O 4.535 11.053 0.862", "O 12.193 9.256 1.148", "O 3.302 0.743 8.120", "O 7.140 3.484 4.438", "O 9.132 1.173 11.179", "O 1.019 7.215 1.093", "O 2.132 11.636 2.404", "O 4.243 11.061 7.222", "O 9.136 10.562 7.484", "O 7.395 12.425 0.360", "O 2.153 5.447 3.372", "O 2.887 2.685 10.332", "O 0.322 4.438 5.386", "O 5.776 1.164 5.718", "O 5.623 10.907 10.765", "O 2.704 3.603 6.996", "O 0.047 10.384 11.231", "O 0.164 7.830 8.015", "O 2.107 9.860 8.024", "O 6.346 12.425 3.266", "O 4.162 1.456 2.480", "O 4.112 8.425 1.072", "O 6.671 7.975 2.242", "O 2.221 5.554 10.677", "O 9.055 4.209 2.089", "O 11.488 9.560 3.709", "O 3.296 0.156 5.262", "O 12.362 7.332 10.991", "O 11.605 11.851 1.175", "O 10.935 0.187 9.429", "O 3.607 5.726 5.656", "O 7.409 5.658 10.108", "O 9.992 4.796 4.843", "O 6.714 2.257 1.651", "O 12.562 3.503 11.403", "O 10.643 8.936 9.300", "O 7.083 11.413 6.167", "O 9.345 0.875 2.337", "O 0.877 12.049 8.581", "O 2.949 11.581 10.330", "O 9.600 10.991 11.609", "O 8.316 8.215 10.578", "O 9.792 5.900 12.161", "O 8.294 4.399 7.280"], "greatest_shear_stress_from_being_held_cubic_GPa": 1.7}, "network_in_r²SCAN": {"percent_of_atoms_by_their_number_of_bonds": {"In": {"4": 4, "5": 32, "6": 61, "7": 4}, "Sn": {"5": 29, "6": 68, "7": 4}, "O": {"2": 1, "3": 73, "4": 24, "5": 1}}, "bonds'_quartiles_Å": {"In–O": [2.117, 2.159, 2.245], "Sn–O": [2.023, 2.062, 2.097]}, "percent_of_linked_polyhedra_that_share": {"a corner": 70, "an edge": 27, "a face": 2}, "radius_of_a_cell's_widest_void_to_the_nuclei_Å": 2.4, "Bragg_strength": 0.15, "percent_of_crystal-like_atoms": 0, "mean_Bader_charges_e": {"In": 1.97, "Sn": 2.54, "O": -1.29}}, "edge_states_in_HSE06": {"highest_filled": {"atoms_that_it_is_spread_over": 5, "percent_on": {"In": 3, "Sn": 1, "O": 96}}, "lowest_empty": {"atoms_that_it_is_spread_over": 138, "percent_on": {"In": 23, "Sn": 23, "O": 54}}}, "warnings_on_these_values": ["permittivities: soft_polar_mode", "DD-PBE0's ε∞: coarse_field_mesh"], "values": {"gap, in eV": {"r²SCAN": 0.89, "TASK": 1.74, "HSE06": 1.88, "HISS": 2.84, "DD-PBE0": 2.6, "DD-RSH-CAM": 3.3}, "valence edge against a reference at the O atoms, in eV": {"r²SCAN": -10.1, "TASK": -10.62, "HSE06": -10.86, "HISS": -11.89, "DD-PBE0": -11.29, "DD-RSH-CAM": -12.0}, "conduction edge against a reference at the O atoms, in eV": {"r²SCAN": -9.21, "TASK": -8.88, "HSE06": -8.98, "HISS": -9.05, "DD-PBE0": -8.69, "DD-RSH-CAM": -8.7}, "electron's effective mass, in m₀": {"r²SCAN": 0.203, "TASK": 0.249, "HSE06": 0.221}, "optical permittivity ε∞": {"r²SCAN": 4.4, "DD-PBE0": 3.98}, "ions' part of the static permittivity": {"r²SCAN": 10.7}, "density, in g/cm³": {"r²SCAN": 6.71}, "mean In–O bond, in Å": {"r²SCAN": 2.197}, "mean Sn–O bond, in Å": {"r²SCAN": 2.076}, "mean number of bonds of In": {"r²SCAN": 5.64}, "mean number of bonds of Sn": {"r²SCAN": 5.75}, "mean number of bonds of O": {"r²SCAN": 3.26}}, "ageing_in_r²SCAN": {"trials": 1518, "distinct_lower_forms_found,_summed_over_their_rounds": 9, "lower_forms_taken": 6, "each_cell's_fall_in_energy_eV": [1.06], "like_trials_afterwards_at_random_sites": 24, "falls_of_over_0.04_eV_in_those": []}, "note_on_the_runs": "A run of the ageing, or of its test, holds up to about 50 relaxations, of which only the longest gives the steps and atoms below. A figure in a warning there is one run's.", "run_times": ["anneals by molecular dynamics, and relaxations with a learned potential, and not DFT, 3 runs (154 atoms): 104 to 937 s each on one shared H100.", "r²SCAN relaxation of the atoms and the volume, in our DFT code, 6 runs (154 atoms): 24 to 210 s each on 16 vCPUs (AMD EPYC, Intel Xeon).", "rough r²SCAN relaxations that age the cell, in our DFT code, 508 runs (153 to 155 atoms): 170 to 2,261 s each on 8 vCPUs (AMD EPYC, Intel Xeon).", "r²SCAN relaxations of the ageing's lower forms, in our DFT code, 5 runs (154 atoms): 51 to 276 s each on 16 vCPUs (AMD EPYC, Intel Xeon).", "permittivities by perturbation theory, in r²SCAN and then DD-PBE0, in our DFT code (154 atoms): 87 s on one H100.", "single points in r²SCAN, TASK, HSE06, HISS, DD-PBE0, DD-RSH-CAM, with the search for lower states, in our DFT code (154 atoms): 148 s on one H100.", "effective masses by perturbation theory, in r²SCAN, TASK and HSE06, in our DFT code (154 atoms): 19 s on one H100.", "r²SCAN relaxations that test the cell's ageing, in our DFT code (155 atoms): 1,941 s on 16 vCPUs (Intel Xeon)."]}